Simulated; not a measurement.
{"series": "Pairs of Al on a site of Ge with a defect on a site of O in quartz-type GeO2, at the charge 0", "what_changes": "the partner", "about": "These values are gathered from the members' own records, and the series may have further members that aren't given here. A pair of members is compared in the methods that have both. The methods disagree on it if two put it in opposite orders, each by more than any stated margin, and it's otherwise too close to tell if one is within that margin. Signs are counted likewise. A percentage is null where the mean size is within the margin. Agreement between methods doesn't show that they're right.", "quantities": [{"quantity": "the relaxation volume, in Å³", "methods_and_checks": ["Plane-wave PAW DFT, from supercells' stresses, with each method on its own lattice. Against measurements, and as a share of their mean size, HSE06 missed the volumes of 12 dopants in Si, Ge, GaAs and diamond by 20% on average, the pressure shifts of 16 levels in Si, Ge, GaAs and InP by 19%, and the traceless dipoles of 6 defects in Si and diamond by 26%, with every clear sign right. Most of those levels' shifts are largely the band's own. No other host was checked, and so no oxide or nitride."], "members": [{"member": "F on a site of O", "HSE06": 5.0, "DD-r²SCAN": 4.3, "r²SCAN": 3.9, "HSEsol": 4.5}, {"member": "N on a site of O", "HSE06": 10.2, "DD-r²SCAN": 9.4, "r²SCAN": 8.2}, {"member": "a vacancy of O", "HSE06": 3.3, "DD-r²SCAN": 2.1, "r²SCAN": 2.2}], "agreement": {"margin": 0.7, "all methods": {"on_each_member's_sign": {"agree": 3, "disagree": 0}, "on_each_pair's_order": {"agree": 3, "disagree": 0}}, "DD-r²SCAN against HSE06": {"on_each_member's_sign": {"agree": 3, "disagree": 0}, "on_each_pair's_order": {"agree": 3, "disagree": 0}, "mean_difference": -0.9, "mean_absolute_difference_as_percent_of_the_mean_size": 14.6, "mean_absolute_difference_in_changes_between_members_as_percent_of_their_mean_size": 7.2}, "r²SCAN against HSE06": {"on_each_member's_sign": {"agree": 3, "disagree": 0}, "on_each_pair's_order": {"agree": 3, "disagree": 0}, "mean_difference": -1.4, "mean_absolute_difference_as_percent_of_the_mean_size": 22.7, "mean_absolute_difference_in_changes_between_members_as_percent_of_their_mean_size": 13.0}}}]}